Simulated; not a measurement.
{"material": "amorphous Si₃₆Al₃₄Sc₂₃Mg₇ oxynitride with 13% N", "family": "silicate, aluminate and oxynitride glasses", "design": {"Al": 34, "Mg": 7, "Sr": 0, "La": 0, "Y": 0, "Sc": 23, "Ta": 0, "Ti": 0, "nitrogen": 13}, "nominal_atomic_percent": {"Si": 14.15, "Al": 13.36, "Sc": 9.04, "Mg": 2.75, "O": 52.81, "N": 7.89}, "method": "One small cell of this glass, which a learned potential quenched from the melt. r²SCAN in the DFT code relaxed the atoms without spin, in a cell whose volume the potential had set, and HSE06 was run on the result. A gap lies between a cell's highest filled and lowest empty levels at Γ, so tail and defect states count. The formation energy is from the elements' crystals and O₂ and N₂ molecules, with no correction. The quench is many orders of magnitude faster than any real melt's, and the glass has no hydrogen or pores, so a deposited film may be denser or lighter. This composition may crystallise, unmix or lose nitrogen when it is really melted.", "check_against_measurements": "None of these values has been checked against measurements.", "atoms_in_the_cell": {"Al": 10, "Mg": 2, "N": 7, "O": 41, "Sc": 7, "Si": 12}, "shows_crystalline_order": false, "formation_energy_ev_per_atom": -2.855, "r2scan_gap_ev": 3.139, "hse06_gap_ev": 4.31, "relaxation": {"converged": true, "steps": 6, "energy_change_ev": -0.084, "largest_force_left_ev_per_angstrom": 0.027}, "structure_from_the_learned_potential": {"cubic_cell_side_angstrom": 9.928, "positions_angstrom": {"Al": [[2.42, 6.054, 9.013], [9.478, 9.433, 6.213], [9.372, 7.025, 4.098], [1.76, 4.124, 3.743], [6.232, 9.822, 3.258], [5.814, 3.68, 8.065], [4.741, 0.83, 8.808], [4.1, 2.175, 3.722], [4.042, 9.257, 1.815], [9.806, 2.223, 0.075]], "Mg": [[2.219, 9.408, 7.178], [2.513, 6.469, 5.912]], "N": [[1.286, 7.341, 9.782], [0.18, 7.24, 2.404], [7.075, 6.432, 1.149], [3.695, 0.23, 0.271], [8.892, 6.264, 8.959], [0.973, 3.327, 5.235], [3.607, 6.448, 7.73]], "O": [[8.156, 3.651, 4.844], [6.212, 7.104, 8.621], [5.474, 6.12, 3.376], [1.316, 9.894, 8.802], [5.789, 5.064, 6.845], [4.246, 9.918, 7.301], [5.596, 9.89, 4.997], [5.409, 8.365, 2.417], [7.585, 8.636, 2.802], [9.133, 1.453, 1.471], [7.758, 4.069, 1.917], [8.986, 4.176, 7.144], [0.166, 8.195, 7.312], [2.994, 7.734, 1.965], [5.11, 4.313, 1.469], [2.845, 5.111, 0.53], [0.022, 5.783, 5.221], [4.7, 0.811, 2.724], [1.313, 9.541, 1.498], [8.486, 8.506, 9.586], [2.688, 5.573, 4.123], [2.907, 1.534, 4.804], [9.451, 8.674, 4.667], [3.096, 3.331, 2.772], [4.503, 2.664, 8.796], [1.667, 2.055, 0.351], [7.726, 6.389, 3.846], [7.981, 0.358, 6.623], [7.516, 1.145, 3.551], [8.913, 1.685, 8.659], [0.907, 0.641, 6.226], [0.357, 1.262, 3.777], [0.395, 4.207, 2.631], [6.744, 4.325, 9.364], [6.738, 2.422, 7.246], [3.125, 8.438, 5.594], [9.757, 3.987, 9.793], [6.45, 0.523, 8.945], [5.548, 7.642, 6.215], [1.26, 5.241, 7.954], [5.447, 3.057, 4.526]], "Sc": [[6.827, 1.757, 5.304], [9.376, 5.464, 1.402], [9.352, 9.688, 2.724], [3.45, 3.242, 0.648], [3.745, 5.745, 2.425], [8.886, 2.704, 2.988], [6.392, 4.911, 4.735]], "Si": [[5.22, 6.566, 7.428], [1.423, 7.842, 1.464], [7.521, 7.124, 9.544], [9.543, 4.247, 5.617], [9.843, 7.781, 8.864], [6.588, 4.71, 0.98], [2.03, 0.443, 0.194], [7.574, 1.174, 8.023], [9.694, 4.87, 8.411], [1.319, 1.673, 5.033], [6.672, 7.192, 2.71], [4.619, 8.981, 5.972]]}}, "structure_relaxed_by_dft": {"cubic_cell_side_angstrom": 9.928, "positions_angstrom": {"Al": [[2.42, 6.053, 9.002], [9.464, 9.428, 6.238], [9.391, 7.024, 4.117], [1.739, 4.148, 3.731], [6.245, 9.819, 3.257], [5.822, 3.693, 8.061], [4.753, 0.85, 8.811], [4.084, 2.175, 3.71], [4.066, 9.268, 1.791], [9.803, 2.216, 0.074]], "Mg": [[2.211, 9.443, 7.165], [2.556, 6.505, 5.892]], "N": [[1.278, 7.321, 9.795], [0.2, 7.237, 2.427], [7.087, 6.419, 1.146], [3.698, 0.254, 0.267], [8.889, 6.253, 8.923], [0.973, 3.322, 5.208], [3.61, 6.481, 7.728]], "O": [[8.143, 3.662, 4.853], [6.205, 7.132, 8.625], [5.49, 6.128, 3.379], [1.318, 9.887, 8.803], [5.811, 5.086, 6.835], [4.248, 0.022, 7.299], [5.584, 9.9, 4.994], [5.426, 8.368, 2.405], [7.597, 8.641, 2.823], [9.104, 1.444, 1.464], [7.741, 4.062, 1.927], [9.005, 4.125, 7.155], [0.178, 8.183, 7.316], [3.016, 7.733, 1.947], [5.096, 4.31, 1.471], [2.845, 5.112, 0.536], [0.016, 5.772, 5.233], [4.722, 0.818, 2.718], [1.314, 9.539, 1.493], [8.488, 8.484, 9.586], [2.683, 5.59, 4.103], [2.893, 1.504, 4.778], [9.457, 8.671, 4.686], [3.075, 3.339, 2.77], [4.51, 2.693, 8.81], [1.661, 2.051, 0.353], [7.754, 6.372, 3.816], [7.958, 0.347, 6.641], [7.513, 1.143, 3.584], [8.931, 1.661, 8.649], [0.882, 0.651, 6.218], [0.359, 1.256, 3.751], [0.368, 4.209, 2.626], [6.739, 4.337, 9.368], [6.73, 2.416, 7.255], [3.121, 8.459, 5.605], [9.727, 3.98, 9.809], [6.456, 0.539, 8.983], [5.544, 7.66, 6.216], [1.262, 5.205, 7.975], [5.431, 3.061, 4.529]], "Sc": [[6.797, 1.741, 5.321], [9.366, 5.473, 1.421], [9.374, 9.676, 2.725], [3.428, 3.245, 0.635], [3.754, 5.74, 2.419], [8.875, 2.692, 2.974], [6.407, 4.899, 4.722]], "Si": [[5.222, 6.588, 7.428], [1.431, 7.844, 1.466], [7.527, 7.1, 9.529], [9.546, 4.234, 5.63], [9.839, 7.756, 8.864], [6.579, 4.699, 0.99], [2.033, 0.443, 0.183], [7.575, 1.173, 8.034], [9.691, 4.847, 8.421], [1.307, 1.659, 5.021], [6.702, 7.188, 2.702], [4.611, 9.001, 5.986]]}}, "run_times": ["a learned potential's quench at 7 K/ps in LAMMPS, 4 melts to a run, 4 runs (397 to 402 atoms): 4,326 to 4,376 s each on 4 vCPUs (AMD EPYC).", "a learned potential's quench of 6 small cells in LAMMPS (79 atoms): 222 s on 4 vCPUs (AMD EPYC).", "r²SCAN relaxation, 6 runs (79 to 81 atoms): 34 to 106 s each on 16 vCPUs (AMD EPYC, Intel Xeon).", "r²SCAN single point, 6 runs (79 to 81 atoms): 6 to 19 s each on 16 vCPUs (AMD EPYC, Intel Xeon).", "HSE06 single point, 6 runs (79 to 81 atoms): 14 to 18 s each on 16 vCPUs (AMD EPYC, Intel Xeon)."]}